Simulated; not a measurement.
{"material": "R-3m Bi₂Te₂S(0001) on R-3 Zn₂SiO₄(21-31)", "family": "junctions of semiconductors and insulators", "design": {"substrate": "Zn2SiO4", "film": "Bi2Te2S", "fit": 1}, "method": "One abrupt interface between two stoichiometric slabs in vacuum, at 0 K, with the film strained to the substrate. Indices are on the axes of each space group's standard setting. Each crystal was relaxed beforehand in r²SCAN+rVV10 in VASP. The learned potential PET-MAD ranked its faces and endings, and with D3 chose the arrangement, and but for magnetic metals and some other magnets set the film's thinning and inner displacements and each slab's far face, which DFT holds as they are. r²SCAN+rVV10 in our DFT code (PAW, 480 eV, dipole correction) relaxed up to 6 Å on each side of the interface, and the same atoms of each slab alone, for up to three pairs of endings. The values are those of the pair with the highest work of separation less the cost of its two cuts, which is the potential's less what the bare slabs gain in DFT. Band edges are those of the unstrained bulk crystals in HSE06, plus any spin–orbit shift, lined up by the atoms' potentials in each slab's middle, and followed to the interface along any field there. The spin–orbit shifts of Bi₂Te₂S are HSE06's own, on that build. They're how far the whole zone's edges move, against the mean potential, when the coupling is turned on. The spin–orbit shifts of Zn₂SiO₄ are from r²SCAN in VASP.", "check_against_measurements": {"summary": "The valence offsets were compared with published measurements on 103 pairs, whatever face was measured, and the conduction offsets on 40, many of them derived from measured gaps. They were 0.91 and 0.93 eV off (root mean square). Half of the valence offsets were within 0.38 eV, but 19 missed by over 1 eV, and the worst by 3.9 eV. Sorted afterwards, those with a face that is said to be made neutral by a partly filled plane, or with a warning of a field, did no better than predicting no change, and those with a gap of over 6 eV were about 1.2 eV off. The work and the dipole are unchecked. About a fifth of the library was added after this comparison: most of its magnets, ordered alloys and semimetals, every crystal of over 24 atoms, and those with Pr, Nd or a noble gas.", "properties": {"valence offset": {"bar": "missed, with a mean error in a change of 0.92 eV, against a bar of 0.35 and 1.76 for predicting no change", "least_change_taken_as_resolved": "0.95 eV"}, "conduction offset": {"bar": "missed, with a mean error in a change of 0.70 eV, against a bar of 0.35 and 1.42 for predicting no change", "least_change_taken_as_resolved": "0.95 eV"}}}, "known_limit": "Our DFT code often warns that a k-mesh, which is shifted off Γ, lacks the crystal's symmetry. For 107 bulk crystals with that warning, the HSE06 gaps were within 0.1 eV of VASP's. Its effect on the slabs is untested.", "warnings": ["Only those faces of Zn₂SiO₄ that have small cells were tried, so it may have one of lower energy.", "Nothing tests how far the two crystals would react in time, or whether this interface could be grown. Other faces, endings or oxygen contents can give very different values."], "caution": "Some of these results are doubtful; see the notes after them.", "substrate": {"formula": "Zn2SiO4", "space_group": "R-3", "lattice_lengths_A": [13.916, 13.916, 9.281], "face": "(21-31)", "cells_in_the_ending": 1, "outer_planes_before_relaxing": "Zn₂, Zn₂O₄ at 0.5 Å, ZnO₃ at 0.9 Å, ZnO at 1.1 Å (the cut goes through a plane of Zn₃, and leaves it partly filled, with Zn₂)", "on_the_relaxed_bare_face": "each element's outermost atom lies at a depth of 0.0 Å for O, 0.3 Å for Zn and 1.0 Å for Si", "hse06_gap_eV": 4.85, "r2scan_rvv10_gap_without_spin_orbit_coupling_eV": 3.43, "spin_orbit_coupling_included": true, "bare_ionisation_energy_eV": 8.25, "bare_electron_affinity_eV": 3.4}, "film": {"formula": "Bi2Te2S", "space_group": "R-3m", "lattice_lengths_A": [4.259, 4.259, 30.581], "face": "(0001)", "cells_in_the_ending": 1, "outer_planes_before_relaxing": "Te, Bi at 1.8 Å", "on_the_relaxed_bare_face": "each element's outermost atom lies at a depth of 0.0 Å for Te, 1.8 Å for Bi and 3.5 Å for S", "note": "The lattice lengths are the unstrained crystal's, and the bare levels the strained film's.", "hse06_gap_eV": 0.14, "r2scan_rvv10_gap_without_spin_orbit_coupling_eV": 0.61, "spin_orbit_coupling_included": true, "bare_ionisation_energy_eV": 5.34, "bare_electron_affinity_eV": 5.2}, "fit": "8 cells of Bi₂Te₂S(0001) on 1 of Zn₂SiO₄(21-31), with [1-210] along [1-10-1], in 126.9 Å² and 330 atoms; the film is strained by +2.9% and −1.9% in the plane and −0.9% along its normal", "values": {"valence_offset_eV": 1.92, "conduction_offset_eV": -2.79, "work_of_separation_J_per_m2": 0.41, "shortest_distance_across_A": 2.68, "interface_dipole_eV": -0.99, "alignment": "straddling (type I), with the lower conduction edge in Bi₂Te₂S and the higher valence edge in Bi₂Te₂S"}, "standard_errors": {}, "definitions": {"valence_offset_eV": "The film's valence edge less the substrate's.", "conduction_offset_eV": "The film's conduction edge less the substrate's.", "work_of_separation_J_per_m2": "The energy to part the interface into two relaxed slabs, with the film still strained.", "shortest_distance_across_A": "The shortest distance between an atom of the substrate and one of the film.", "interface_dipole_eV": "How far joining raises the film's levels against the substrate's, from where a common vacuum level puts them."}, "search": ["the learned potential PET-MAD, with D3's dispersion, relaxed 32 placings, and has a work of separation of 0.45 J/m² for this one", "Zn₂SiO₄ ends, before relaxing and in one cell of its face, in Zn₂, Zn₂O₄ at 0.5 Å, ZnO₃ at 0.9 Å, ZnO at 1.1 Å (the cut goes through a plane of Zn₃, and leaves it partly filled, with Zn₂)", "Bi₂Te₂S ends, before relaxing and in one cell of its face, in Te, Bi at 1.8 Å"], "other_endings": [], "bonding": "shortest distance across 2.68 Å (Te–Zn, the film's atom first); contacts within 1.17 times their covalent radii and 0.7 Å of both atoms' shortest: Te–Zn 3.2 per nm² at 2.68–2.85 Å", "structure": {"cell_A": [[8.61, 0.0, 0.0], [0.698, 14.738, 0.0], [0.0, 0.0, 64.0]], "symbols": "Zn Zn O O O Zn O Zn O O O Zn O Zn Si Si O O O O Si Si O O O O Si Si Zn O Zn O O O Zn O Zn O O O Zn Zn Zn Zn O O O Zn O Zn O O O Zn O Zn Si Si O O O O Si Si O O O O Si Si Zn O Zn O O O Zn O Zn O O O Zn Zn Zn Zn O O O Zn O Zn O O O Zn O Zn Si Si O O O O Si Si O O O O Si Si Zn O Zn O O O Zn O Zn O O O Zn Zn Zn Zn O O O Zn O Zn O O O Zn O Zn Si Si O O O O Si Si O O O O Si Si Zn O Zn O O O Zn O Zn O O O Zn Zn Zn Zn O O O Zn O Zn O O O Zn O Zn Si Si O O O O Si Si O O O O Si Si Zn O Zn O O O Zn O Zn O O O Zn Zn Te Bi S Bi Te Te Bi S Bi Te Te Bi S Bi Te Te Bi S Bi Te Te Bi S Bi Te Te Bi S Bi Te Te Bi S Bi Te Te Bi S Bi Te Te Bi S Bi Te Te Bi S Bi Te Te Bi S Bi Te Te Bi S Bi Te Te Bi S Bi Te Te Bi S Bi Te Te Bi S Bi Te Te Bi S Bi Te Te Bi S Bi Te Te Bi S Bi Te Te Bi S Bi Te Te Bi S Bi Te Te Bi S Bi Te Te Bi S Bi Te Te Bi S Bi Te Te Bi S Bi Te", "substrate_atoms": 210, "positions_from_the_learned_potential_A": [[7.27, 10.04, 8.09], [0.17, 2.16, 7.86], [7.82, 0.3, 7.6], [1.21, 3.75, 7.8], [7.14, 8.38, 7.52], [6.03, 0.0, 8.03], [4.54, 7.96, 7.89], [2.92, 7.16, 8.22], [1.68, 13.05, 7.93], [5.34, 13.55, 8.07], [7.08, 3.22, 8.34], [7.74, 5.02, 8.53], [1.41, 8.21, 8.35], [2.54, 11.67, 8.73], [5.99, 7.81, 8.51], [0.97, 14.28, 8.65], [6.98, 11.64, 8.86], [1.17, 0.85, 9.01], [6.33, 6.25, 8.92], [3.18, 5.38, 8.94], [1.85, 4.43, 9.13], [5.53, 12.41, 9.16], [4.32, 11.29, 9.21], [1.19, 10.54, 9.6], [5.83, 1.23, 9.55], [0.62, 5.41, 9.63], [6.52, 2.67, 9.77], [1.4, 8.9, 9.79], [4.87, 5.45, 9.96], [6.03, 8.81, 9.88], [8.43, 11.81, 10.2], [8.85, 13.69, 10.04], [2.22, 3.35, 10.3], [5.39, 3.65, 10.43], [4.41, 9.73, 10.45], [2.85, 8.62, 10.52], [0.98, 1.91, 10.62], [8.89, 8.29, 10.81], [5.68, 13.02, 10.68], [7.79, 2.65, 10.81], [5.36, 0.14, 11.06], [8.83, 6.4, 11.22], [3.81, 2.96, 11.33], [7.22, 9.05, 11.42], [4.87, 6.45, 11.67], [7.71, 10.92, 11.77], [3.84, 1.08, 11.8], [3.16, 7.33, 11.94], [1.24, 0.62, 12.02], [9.06, 14.15, 11.96], [7.31, 5.6, 12.12], [1.81, 5.99, 12.25], [4.38, 10.48, 12.33], [5.05, 12.32, 12.37], [6.72, 0.33, 12.42], [7.66, 3.73, 12.44], [2.69, 0.44, 12.74], [6.09, 6.48, 12.76], [3.45, 3.97, 12.94], [6.65, 8.0, 12.96], [3.66, 13.58, 13.01], [9.2, 12.61, 13.2], [7.94, 11.57, 13.25], [2.07, 4.77, 13.29], [0.8, 3.73, 13.34], [6.35, 2.75, 13.53], [3.35, 8.34, 13.58], [6.56, 12.37, 13.6], [3.91, 9.85, 13.79], [6.62, 1.16, 13.81], [2.35, 12.62, 14.1], [2.55, 1.25, 14.14], [4.95, 4.0, 14.17], [5.65, 5.82, 14.19], [8.21, 10.37, 14.32], [2.72, 10.75, 14.46], [0.92, 2.22, 14.58], [8.05, 0.97, 14.59], [6.87, 9.0, 14.62], [5.45, 0.52, 14.74], [2.29, 5.44, 14.77], [5.16, 9.88, 14.84], [2.77, 7.29, 15.11], [6.18, 13.38, 15.21], [1.18, 10.06, 15.42], [3.9, 1.41, 15.52], [2.21, 13.56, 15.8], [4.38, 3.26, 15.87], [1.22, 8.18, 15.9], [9.1, 14.44, 16.01], [7.23, 7.73, 16.05], [5.75, 6.48, 16.05], [4.64, 12.69, 16.17], [7.77, 13.06, 16.31], [1.02, 2.88, 16.44], [1.72, 4.71, 16.46], [4.12, 7.45, 16.49], [5.02, 10.82, 16.53], [8.66, 7.54, 16.82], [3.45, 13.59, 16.85], [0.81, 11.07, 17.03], [3.32, 0.36, 17.05], [0.32, 5.95, 17.1], [5.87, 4.97, 17.29], [4.6, 3.93, 17.34], [8.04, 11.87, 17.38], [6.77, 10.83, 17.43], [3.71, 9.85, 17.62], [8.63, 0.7, 17.67], [3.22, 4.73, 17.69], [0.58, 2.22, 17.87], [3.98, 8.26, 17.9], [7.63, 4.98, 18.19], [8.52, 8.35, 18.23], [2.31, 11.1, 18.26], [3.01, 12.93, 18.28], [4.88, 2.74, 18.41], [8.0, 3.12, 18.55], [6.89, 9.32, 18.67], [5.41, 8.07, 18.68], [3.54, 1.36, 18.71], [2.81, 7.62, 18.82], [8.26, 12.55, 18.86], [1.82, 2.24, 18.93], [8.74, 14.39, 19.2], [2.85, 5.74, 19.3], [6.46, 2.43, 19.51], [1.26, 8.51, 19.61], [7.48, 5.93, 19.88], [1.74, 10.36, 19.96], [6.5, 0.54, 19.99], [5.77, 6.8, 20.1], [3.9, 0.1, 20.13], [3.11, 13.59, 20.14], [1.31, 5.05, 20.26], [4.43, 5.43, 20.4], [6.99, 9.98, 20.53], [7.69, 11.81, 20.55], [1.49, 14.56, 20.58], [1.68, 3.19, 20.62], [6.02, 14.64, 20.91], [8.73, 5.95, 20.94], [6.08, 3.44, 21.12], [0.68, 7.46, 21.14], [6.29, 13.05, 21.19], [3.23, 12.07, 21.38], [1.97, 11.04, 21.43], [4.7, 4.23, 21.47], [3.44, 3.2, 21.52], [0.38, 2.22, 21.71], [5.99, 7.81, 21.76], [0.59, 11.83, 21.78], [6.55, 9.32, 21.97], [0.65, 0.63, 21.98], [4.98, 12.08, 22.28], [5.21, 0.74, 22.31], [7.59, 3.46, 22.35], [8.28, 5.3, 22.37], [2.24, 9.84, 22.49], [5.35, 10.21, 22.63], [3.59, 1.68, 22.79], [2.09, 0.47, 22.73], [0.91, 8.47, 22.8], [8.8, 14.71, 22.92], [4.94, 4.91, 22.94], [7.8, 9.36, 23.02], [5.4, 6.76, 23.29], [8.8, 12.82, 23.41], [3.82, 9.49, 23.61], [6.56, 0.89, 23.68], [4.86, 13.15, 23.89], [7.02, 2.73, 24.05], [3.83, 7.6, 24.03], [3.08, 13.92, 24.13], [1.26, 7.19, 24.22], [8.32, 6.03, 24.21], [7.24, 12.16, 24.38], [1.81, 12.5, 24.45], [3.81, 2.26, 24.65], [4.37, 4.11, 24.59], [6.73, 7.01, 24.67], [7.63, 10.3, 24.71], [2.7, 6.96, 25.01], [6.07, 13.12, 24.98], [3.43, 10.49, 25.21], [6.75, 14.57, 25.23], [2.95, 5.34, 25.24], [8.47, 4.49, 25.41], [7.24, 3.39, 25.53], [2.09, 11.36, 25.58], [0.79, 10.35, 25.62], [6.22, 9.41, 25.74], [2.63, 0.16, 25.79], [5.86, 4.23, 25.84], [3.31, 1.62, 26.12], [6.57, 7.83, 26.08], [1.61, 4.14, 25.96], [2.58, 7.72, 26.42], [4.91, 10.63, 26.43], [5.44, 12.55, 26.4], [7.54, 2.29, 26.64], [2.29, 2.68, 26.79], [0.97, 8.62, 26.46], [7.98, 7.78, 26.85], [6.24, 0.95, 26.82], [5.4, 7.18, 27.0], [2.45, 12.03, 27.01], [4.47, 1.36, 27.21], [3.73, 13.43, 26.97], [5.37, 5.36, 27.27], [0.97, 8.31, 56.48], [0.81, 5.85, 54.72], [2.99, 7.07, 52.98], [0.86, 8.3, 51.26], [0.7, 5.83, 49.5], [3.0, 7.08, 46.36], [2.84, 4.61, 44.6], [0.74, 5.84, 42.88], [2.95, 7.07, 41.16], [2.8, 4.6, 39.4], [0.79, 5.85, 36.26], [2.96, 7.07, 34.5], [2.8, 4.5, 32.85], [0.72, 5.82, 31.11], [2.87, 6.98, 29.33], [3.3, 12.0, 56.48], [3.13, 9.53, 54.72], [5.32, 10.76, 52.98], [3.18, 11.98, 51.26], [3.03, 9.51, 49.5], [5.32, 10.76, 46.36], [5.17, 8.3, 44.6], [3.07, 9.52, 42.88], [5.28, 10.75, 41.16], [5.12, 8.29, 39.4], [3.11, 9.53, 36.26], [5.28, 10.75, 34.5], [5.08, 8.36, 32.86], [2.98, 9.45, 31.0], [5.13, 10.66, 29.25], [5.27, 8.31, 56.48], [5.11, 5.85, 54.72], [7.3, 7.07, 52.98], [5.16, 8.3, 51.26], [5.01, 5.83, 49.5], [7.3, 7.08, 46.36], [7.14, 4.61, 44.6], [5.05, 5.84, 42.88], [7.26, 7.07, 41.16], [7.1, 4.6, 39.4], [5.09, 5.85, 36.26], [7.26, 7.07, 34.5], [7.11, 4.55, 32.84], [5.04, 5.88, 31.15], [7.2, 6.99, 29.43], [7.6, 12.0, 56.48], [7.44, 9.53, 54.72], [1.01, 10.76, 52.98], [7.49, 11.98, 51.26], [7.33, 9.51, 49.5], [1.02, 10.76, 46.36], [0.86, 8.3, 44.6], [7.37, 9.52, 42.88], [0.97, 10.75, 41.16], [0.82, 8.29, 39.4], [7.42, 9.53, 36.26], [0.98, 10.75, 34.5], [0.8, 8.34, 32.8], [7.36, 9.52, 31.05], [0.83, 10.66, 29.23], [0.62, 0.95, 56.48], [1.15, 13.22, 54.72], [3.34, 14.44, 52.98], [0.51, 0.93, 51.26], [1.05, 13.2, 49.5], [3.35, 14.44, 46.36], [3.19, 11.98, 44.6], [1.09, 13.21, 42.88], [3.3, 14.44, 41.16], [3.15, 11.97, 39.4], [1.14, 13.22, 36.26], [3.3, 14.44, 34.5], [3.16, 12.0, 32.74], [1.07, 13.13, 30.97], [3.21, 14.48, 29.35], [2.95, 4.63, 56.48], [2.78, 2.16, 54.72], [4.97, 3.39, 52.98], [2.83, 4.61, 51.26], [2.68, 2.14, 49.5], [4.98, 3.39, 46.36], [4.82, 0.93, 44.6], [2.72, 2.15, 42.88], [4.93, 3.38, 41.16], [4.77, 0.92, 39.4], [2.76, 2.16, 36.26], [4.93, 3.38, 34.5], [4.77, 0.86, 32.74], [2.62, 2.27, 31.06], [4.87, 3.57, 29.23], [4.93, 0.95, 56.48], [5.46, 13.22, 54.72], [7.65, 14.44, 52.98], [4.81, 0.93, 51.26], [5.36, 13.2, 49.5], [7.65, 14.44, 46.36], [7.49, 11.98, 44.6], [5.4, 13.21, 42.88], [7.6, 14.44, 41.16], [7.45, 11.97, 39.4], [5.44, 13.22, 36.26], [7.61, 14.44, 34.5], [7.46, 11.98, 32.78], [5.35, 13.23, 31.04], [7.52, 14.44, 29.26], [7.25, 4.63, 56.48], [7.09, 2.16, 54.72], [0.67, 3.39, 52.98], [7.14, 4.61, 51.26], [6.98, 2.14, 49.5], [0.67, 3.39, 46.36], [0.51, 0.93, 44.6], [7.02, 2.15, 42.88], [0.62, 3.38, 41.16], [0.47, 0.92, 39.4], [7.07, 2.16, 36.26], [0.63, 3.38, 34.5], [0.55, 1.0, 32.64], [7.04, 2.22, 30.96], [0.54, 3.45, 29.26]], "relaxed_positions_A": [[7.27, 10.04, 8.09], [0.17, 2.16, 7.86], [7.82, 0.3, 7.6], [1.21, 3.75, 7.8], [7.14, 8.38, 7.52], [6.03, 0.0, 8.03], [4.54, 7.96, 7.89], [2.92, 7.16, 8.22], [1.68, 13.05, 7.93], [5.34, 13.55, 8.07], [7.08, 3.22, 8.34], [7.74, 5.02, 8.53], [1.41, 8.21, 8.35], [2.54, 11.67, 8.73], [5.99, 7.81, 8.51], [0.97, 14.28, 8.65], [6.98, 11.64, 8.86], [1.17, 0.85, 9.01], [6.33, 6.25, 8.92], [3.18, 5.38, 8.94], [1.85, 4.43, 9.13], [5.53, 12.41, 9.16], [4.32, 11.29, 9.21], [1.19, 10.54, 9.6], [5.83, 1.23, 9.55], [0.62, 5.41, 9.63], [6.52, 2.67, 9.77], [1.4, 8.9, 9.79], [4.87, 5.45, 9.96], [6.03, 8.81, 9.88], [8.43, 11.81, 10.2], [8.85, 13.69, 10.04], [2.22, 3.35, 10.3], [5.39, 3.65, 10.43], [4.41, 9.73, 10.45], [2.85, 8.62, 10.52], [0.98, 1.91, 10.62], [8.89, 8.29, 10.81], [5.68, 13.02, 10.68], [7.79, 2.65, 10.81], [5.36, 0.14, 11.06], [8.83, 6.4, 11.22], [3.81, 2.96, 11.33], [7.22, 9.05, 11.42], [4.87, 6.45, 11.67], [7.71, 10.92, 11.77], [3.84, 1.08, 11.8], [3.16, 7.33, 11.94], [1.24, 0.62, 12.02], [9.06, 14.15, 11.96], [7.31, 5.6, 12.12], [1.81, 5.99, 12.25], [4.38, 10.48, 12.33], [5.05, 12.32, 12.37], [6.72, 0.33, 12.42], [7.66, 3.73, 12.44], [2.69, 0.44, 12.74], [6.09, 6.48, 12.76], [3.45, 3.97, 12.94], [6.65, 8.0, 12.96], [3.66, 13.58, 13.01], [9.2, 12.61, 13.2], [7.94, 11.57, 13.25], [2.07, 4.77, 13.29], [0.8, 3.73, 13.34], [6.35, 2.75, 13.53], [3.35, 8.34, 13.58], [6.56, 12.37, 13.6], [3.91, 9.85, 13.79], [6.62, 1.16, 13.81], [2.35, 12.62, 14.1], [2.55, 1.25, 14.14], [4.95, 4.0, 14.17], [5.65, 5.82, 14.19], [8.21, 10.37, 14.32], [2.72, 10.75, 14.46], [0.92, 2.22, 14.58], [8.05, 0.97, 14.59], [6.87, 9.0, 14.62], [5.45, 0.52, 14.74], [2.29, 5.44, 14.77], [5.16, 9.88, 14.84], [2.77, 7.29, 15.11], [6.18, 13.38, 15.21], [1.18, 10.06, 15.42], [3.9, 1.41, 15.52], [2.21, 13.56, 15.8], [4.38, 3.26, 15.87], [1.22, 8.18, 15.9], [9.1, 14.44, 16.01], [7.23, 7.73, 16.05], [5.75, 6.48, 16.05], [4.64, 12.69, 16.17], [7.77, 13.06, 16.31], [1.02, 2.88, 16.44], [1.72, 4.71, 16.46], [4.12, 7.45, 16.49], [5.02, 10.82, 16.53], [8.66, 7.54, 16.82], [3.45, 13.59, 16.85], [0.81, 11.07, 17.03], [3.32, 0.36, 17.05], [0.32, 5.95, 17.1], [5.87, 4.97, 17.29], [4.6, 3.93, 17.34], [8.04, 11.87, 17.38], [6.77, 10.83, 17.43], [3.71, 9.85, 17.62], [8.63, 0.7, 17.67], [3.22, 4.73, 17.69], [0.58, 2.22, 17.87], [3.98, 8.26, 17.9], [7.63, 4.98, 18.19], [8.52, 8.35, 18.23], [2.31, 11.1, 18.26], [3.01, 12.93, 18.28], [4.88, 2.74, 18.41], [8.0, 3.12, 18.55], [6.89, 9.32, 18.67], [5.41, 8.07, 18.68], [3.54, 1.36, 18.71], [2.81, 7.62, 18.82], [8.26, 12.55, 18.86], [1.82, 2.24, 18.93], [8.74, 14.39, 19.2], [2.85, 5.74, 19.3], [6.46, 2.43, 19.51], [1.26, 8.51, 19.61], [7.48, 5.93, 19.88], [1.74, 10.36, 19.96], [6.5, 0.54, 19.99], [5.77, 6.8, 20.1], [3.9, 0.1, 20.13], [3.11, 13.59, 20.14], [1.31, 5.05, 20.26], [4.43, 5.43, 20.4], [6.99, 9.98, 20.53], [7.69, 11.81, 20.55], [1.49, 14.56, 20.58], [1.68, 3.19, 20.62], [6.02, 14.64, 20.91], [8.73, 5.95, 20.94], [6.08, 3.44, 21.12], [0.68, 7.46, 21.14], [6.29, 13.05, 21.19], [3.23, 12.07, 21.38], [1.97, 11.04, 21.43], [4.7, 4.23, 21.47], [3.44, 3.2, 21.52], [0.38, 2.22, 21.71], [5.99, 7.81, 21.76], [0.59, 11.83, 21.78], [6.55, 9.32, 21.96], [0.65, 0.63, 21.98], [4.98, 12.08, 22.27], [5.21, 0.73, 22.31], [7.59, 3.47, 22.34], [8.28, 5.3, 22.37], [2.25, 9.84, 22.49], [5.36, 10.22, 22.64], [3.59, 1.68, 22.77], [2.09, 0.47, 22.74], [0.91, 8.47, 22.79], [8.8, 14.72, 22.92], [4.94, 4.91, 22.94], [7.8, 9.35, 23.02], [5.4, 6.76, 23.28], [8.81, 12.83, 23.4], [3.83, 9.49, 23.6], [6.56, 0.89, 23.68], [4.85, 13.13, 23.9], [7.0, 2.74, 24.05], [3.83, 7.6, 24.03], [3.08, 13.93, 24.14], [1.25, 7.2, 24.24], [8.32, 6.04, 24.21], [7.25, 12.16, 24.38], [1.81, 12.5, 24.45], [3.8, 2.25, 24.65], [4.37, 4.1, 24.59], [6.72, 7.0, 24.67], [7.63, 10.3, 24.71], [2.7, 6.97, 25.02], [6.07, 13.11, 24.98], [3.43, 10.48, 25.2], [6.74, 14.57, 25.22], [2.96, 5.35, 25.25], [8.46, 4.49, 25.41], [7.24, 3.39, 25.53], [2.08, 11.36, 25.58], [0.78, 10.36, 25.61], [6.21, 9.41, 25.73], [2.62, 0.16, 25.8], [5.86, 4.22, 25.86], [3.3, 1.63, 26.12], [6.56, 7.83, 26.08], [1.61, 4.13, 25.92], [2.58, 7.72, 26.44], [4.9, 10.63, 26.42], [5.45, 12.54, 26.4], [7.55, 2.28, 26.64], [2.28, 2.68, 26.79], [0.96, 8.61, 26.42], [7.98, 7.78, 26.84], [6.24, 0.95, 26.81], [5.39, 7.19, 27.0], [2.44, 12.02, 27.01], [4.47, 1.37, 27.21], [3.73, 13.42, 26.96], [5.35, 5.38, 27.24], [0.97, 8.31, 56.5], [0.81, 5.85, 54.74], [2.99, 7.07, 53.0], [0.86, 8.29, 51.28], [0.7, 5.83, 49.52], [3.0, 7.07, 46.38], [2.84, 4.61, 44.62], [0.74, 5.83, 42.9], [2.95, 7.06, 41.18], [2.8, 4.6, 39.42], [0.79, 5.84, 36.28], [2.96, 7.06, 34.52], [2.79, 4.49, 32.86], [0.72, 5.81, 31.12], [2.86, 6.98, 29.32], [3.3, 12.0, 56.5], [3.13, 9.53, 54.74], [5.32, 10.75, 53.0], [3.18, 11.98, 51.28], [3.03, 9.51, 49.52], [5.33, 10.76, 46.38], [5.17, 8.29, 44.62], [3.07, 9.52, 42.9], [5.28, 10.75, 41.18], [5.12, 8.28, 39.42], [3.12, 9.53, 36.28], [5.28, 10.75, 34.52], [5.08, 8.36, 32.87], [2.99, 9.45, 31.02], [5.14, 10.65, 29.26], [5.28, 8.31, 56.5], [5.11, 5.85, 54.74], [7.3, 7.07, 53.0], [5.16, 8.29, 51.28], [5.01, 5.83, 49.52], [7.3, 7.07, 46.38], [7.15, 4.61, 44.62], [5.05, 5.83, 42.9], [7.26, 7.06, 41.18], [7.1, 4.6, 39.42], [5.09, 5.84, 36.28], [7.26, 7.06, 34.52], [7.1, 4.54, 32.86], [5.03, 5.86, 31.15], [7.19, 6.99, 29.43], [7.6, 12.0, 56.5], [7.44, 9.53, 54.74], [1.02, 10.75, 53.0], [7.49, 11.98, 51.28], [7.34, 9.51, 49.52], [1.02, 10.76, 46.38], [0.86, 8.29, 44.62], [7.38, 9.52, 42.9], [0.97, 10.75, 41.18], [0.82, 8.28, 39.42], [7.42, 9.53, 36.28], [0.98, 10.75, 34.52], [0.81, 8.34, 32.82], [7.37, 9.51, 31.06], [0.85, 10.68, 29.23], [0.62, 0.94, 56.5], [1.16, 13.21, 54.74], [3.34, 14.44, 53.0], [0.51, 0.92, 51.28], [1.05, 13.19, 49.52], [3.35, 14.44, 46.38], [3.19, 11.98, 44.62], [1.09, 13.2, 42.9], [3.3, 14.43, 41.18], [3.15, 11.97, 39.42], [1.14, 13.21, 36.28], [3.31, 14.43, 34.52], [3.15, 12.0, 32.73], [1.08, 13.12, 31.02], [3.2, 14.47, 29.36], [2.95, 4.63, 56.5], [2.79, 2.16, 54.74], [4.97, 3.38, 53.0], [2.84, 4.61, 51.28], [2.68, 2.14, 49.52], [4.98, 3.39, 46.38], [4.82, 0.92, 44.62], [2.72, 2.15, 42.9], [4.93, 3.38, 41.18], [4.78, 0.91, 39.42], [2.77, 2.16, 36.28], [4.94, 3.38, 34.52], [4.76, 0.85, 32.74], [2.63, 2.27, 31.1], [4.86, 3.55, 29.23], [4.93, 0.94, 56.5], [5.46, 13.21, 54.74], [7.65, 14.44, 53.0], [4.81, 0.92, 51.28], [5.36, 13.19, 49.52], [7.65, 14.44, 46.38], [7.5, 11.98, 44.62], [5.4, 13.2, 42.9], [7.61, 14.43, 41.18], [7.45, 11.97, 39.42], [5.44, 13.21, 36.28], [7.61, 14.43, 34.52], [7.47, 11.98, 32.79], [5.34, 13.23, 31.04], [7.53, 14.43, 29.26], [7.25, 4.63, 56.5], [7.09, 2.16, 54.74], [0.67, 3.38, 53.0], [7.14, 4.61, 51.28], [6.99, 2.14, 49.52], [0.67, 3.39, 46.38], [0.51, 0.92, 44.62], [7.03, 2.15, 42.9], [0.63, 3.38, 41.18], [0.47, 0.91, 39.42], [7.07, 2.16, 36.28], [0.63, 3.38, 34.52], [0.55, 1.0, 32.65], [7.03, 2.23, 30.98], [0.55, 3.43, 29.26]], "largest_force_eV_per_A": 0.056}, "notes_on_the_results": {"warnings": ["Zn₂SiO₄'s bare levels, and so the dipole, are those of its partly filled plane, and may be far from a real surface's. So may the line-up, where the crystals hardly bond.", "Spin–orbit coupling may close or invert Bi₂Te₂S's gap, so its edges may be out by a few tenths of an eV.", "Alone, the slab of Zn₂SiO₄ has rearranged, moving an atom of Zn by 1.2 Å, much as in the joined cell. Its bare levels are that slab's, and the work is measured against it.", "The comparison with measurements had no search of the whole zone, and took every spin–orbit shift from r²SCAN, so it doesn't test how the edges of Bi₂Te₂S are found here."]}, "run_times": ["structure search with the learned potential PET-MAD and D3 (330 atoms): 1,475 s on 16 vCPUs (AMD EPYC).", "r²SCAN+rVV10 potentials and edges of a bulk crystal in our DFT code, 2 runs (5 to 42 atoms): 14 to 16 s each on 16 vCPUs (AMD EPYC, Intel Xeon).", "HSE06 band edges of a bulk crystal in our DFT code (42 atoms): 19 s on 60 vCPUs (AMD EPYC).", "HSE06 band edges of a bulk crystal in our DFT code (5 atoms): 16 s on 16 vCPUs (AMD EPYC).", "r²SCAN+rVV10 relaxation of a slab in our DFT code (330 atoms): 737 s on 60 vCPUs (Intel Xeon).", "r²SCAN+rVV10 single point of a slab in our DFT code (330 atoms): 615 s on 60 vCPUs (AMD EPYC).", "r²SCAN+rVV10 relaxation of a slab in our DFT code, 2 runs (120 to 210 atoms): 105 to 201 s each on 16 vCPUs (Intel Xeon).", "r²SCAN+rVV10 single point of a slab in our DFT code, 2 runs (120 to 210 atoms): 197 to 317 s each on 16 vCPUs (Intel Xeon).", "HSE06 band edges of Zn₂SiO₄, at listed points and over the zone, in our DFT code (42 atoms): 31 s on 16 vCPUs (AMD EPYC).", "HSE06 band edges of Bi₂Te₂S, at listed points and over the zone, in our DFT code (5 atoms): 21 s on 16 vCPUs (Intel Xeon).", "HSE06 band edges of Bi₂Te₂S over the zone, without and with spin–orbit coupling, each started from r²SCAN, in our DFT code (5 atoms): 418 s on 16 vCPUs (Intel Xeon)."]}